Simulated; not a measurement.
{"property": "how strain changes a point defect's energies", "host": "monoclinic HfO2", "formula": "HfO2", "defect": "C on a site of O paired with Sc on a site of Hf", "symbol": "C_O–Sc_Hf", "method": "Plane-wave PAW DFT, in a supercell of 144 sites with one k-point away from Γ, Gaussian smearing of 0.01 eV and no symmetry, at 0 K and without vibrations, dispersion or spin–orbit coupling. Each charge starts from its own lowest site, structure and spin, which a search of many sites, rebonded shapes and random moves had found in r²SCAN and HSE06, without strain and with an older build. HSE06 relaxed the atoms to 0.005 eV/Å without strain, and to 0.01 at each strain of the series. DD-r²SCAN and r²SCAN each moved the atoms again, without strain. Each method has its own lattice and elastic constants, and its cutoff's middle is 510 eV in HSE06, 570 eV in DD-r²SCAN and 570 eV in r²SCAN. DD-r²SCAN is a dielectric-dependent global hybrid on r²SCAN, whose 22.0% of exact exchange is the inverse of r²SCAN's optical permittivity. Each relaxed cell was searched for lower electronic states, with an open shell's net spin held. A strained one starts from the unstrained structure and magnetic order, so another form may come lower under strain. Dipoles come from the stress less the perfect supercell's, averaged over the defect's own symmetry. Charged formation energies have Kumagai and Oba's correction, with r²SCAN's static permittivity and its slope in the strain. Their dipoles take the band edge's own slope, in place of the program's estimated offset.", "known_error": "Against measurements, and as a share of their mean size, HSE06 missed the volumes of 12 dopants in Si, Ge, GaAs and diamond by 20% on average, the pressure shifts of 16 levels in Si, Ge, GaAs and InP by 19%, and the traceless dipoles of 6 defects in Si and diamond by 26%, with every clear sign right. Most of those levels' shifts are largely the band's own. No other host was checked, and so no oxide or nitride.", "definitions": "Strain and stress are positive in tension. The conventional cell's a lies along x and its b in the plane of x and y, and tensors are listed as xx, yy, zz, yz, xz and xy. The elastic dipole is minus the formation energy's slope in the strain, with the atoms' chemical potentials fixed. The relaxation volume is that energy's slope in the pressure, where 1 Å³ is 6.24 meV/GPa. It's the crystal's change of volume at a fixed number of sites. An atom's listed neighbours are only its nearest, and may leave out bonds that are over about a tenth longer. A charged defect's values depend on where its electrons go, and have the Fermi level tied to the valence band's top unless they name the conduction band. Where a strain splits either edge, dipoles and slopes take its mean, while the series takes the highest valence state and the lowest conduction one. Under biaxial strain the crystal is a film on the named plane with a free face, and under uniaxial stress a bar along the named direction with free sides, both by linear elasticity. The values hold only for the printed form and its copies under the host's symmetry. Any form on an unlike site or along an unlike bond wasn't strained, though it can lie close in energy and have slopes of the other sign.", "notes": ["At the charge +1: Another spin lay close in the search, so the spin is uncertain.", "By the search it can also take the charge -3, -2, 0 and +5, at which it wasn't strained.", "All the methods share a supercell and k-point that needn't have the host's symmetry. Where an unpaired electron has nearly equal orbitals to choose from, that can pick one or turn the dipole.", "At a biaxial strain of -2% in HSE06, the charge +3 may have changed its form, as an atom moved 0.35 Å and its energy is 153 meV lower than the stresses account for."], "host_crystal": {"space_group": "P2_1/c", "a_b_c_Å": {"HSE06": [5.127, 5.174, 5.302], "DD-r²SCAN": [5.102, 5.164, 5.274], "r²SCAN": [5.113, 5.182, 5.295]}, "β_in_HSE06_degrees": 99.6, "volume_per_atom_Å3": {"HSE06": 11.56, "DD-r²SCAN": 11.42, "r²SCAN": 11.53}, "bulk_modulus_GPa": {"HSE06": 209, "DD-r²SCAN": 202, "r²SCAN": 195}, "elastic_constants_in_HSE06_GPa": {"C11": 358, "C12": 180, "C13": 107, "C15": 45, "C22": 421, "C23": 174, "C25": -9, "C33": 305, "C35": 2, "C44": 97, "C46": -11, "C55": 101, "C66": 141}, "band_gap_eV": {"HSE06": 5.72, "DD-r²SCAN": 6.59, "r²SCAN": 4.59}, "gap_under_pressure_meV_per_GPa": {"HSE06": 0.4, "DD-r²SCAN": 7.8, "r²SCAN": 5.4}, "dipole_to_add_per_unit_charge_for_the_conduction_band_in_HSE06_eV": [0.9, 1.7, -2.1, 0.0, -2.7, 0.0]}, "states": [{"charge": 3, "net_spin_μB": 0, "structure_in_HSE06": {"point_group_within_0.1_Å": "1", "in_words": "One Sc has 6 O at 1.99 to 2.31 Å and 1 C at 2.39 Å, and lies 0.48 Å from a site of Hf, which in the perfect crystal has 7 neighbours at a mean 2.15 Å. One C lies between the sites, with 2 O at 1.31 to 1.33 Å and 1 Hf at 2.35 Å. A site of O, which in the perfect crystal has 3 neighbours at a mean 2.08 Å, is empty, with 2 Hf at 2.23 to 2.26 Å and 1 Sc at 2.45 Å from its middle. The host's other largest moves are O by 0.81 Å and O by 0.64 Å.", "nearest_atoms_Å": ["Sc -1.24 -0.93 0.14", "C 0.87 0.15 0.39", "O 0.95 -1.12 0.09", "O 0.19 0.24 1.53", "O -1.55 -2.27 -1.29", "O -1.95 -2.33 1.39", "O -2.39 0.38 1.21", "O -1.76 0.33 -1.43", "Hf 2.25 1.93 -0.25", "Hf -0.41 1.48 -2.56"]}, "Bader_charges_and_volumes_in_HSE06": "Sc +2.12 e and 8.3 Å³; C +1.08 e and 7.7 Å³; the perfect host's Hf +2.77 e and 9.8 Å³; the perfect host's O -1.39 e and 12.5 Å³", "elastic_dipole_eV": {"HSE06": [4.7, 10.8, 7.4, -0.2, 4.1, 1.1], "DD-r²SCAN": [3.3, 10.7, 4.8, -0.5, 4.7, 1.6], "r²SCAN": [3.8, 10.3, 5.2, -0.4, 4.3, 1.5]}, "relaxation_volume_Å3": {"HSE06": 4.6, "DD-r²SCAN": 2.6, "r²SCAN": 3.3}, "relaxation_volume_with_the_Fermi_level_at_the_conduction_band_Å3": {"HSE06": 4.8, "DD-r²SCAN": 6.4, "r²SCAN": 5.9}, "slopes_of_the_formation_energy": {"meV_per_%_of_biaxial_strain": {"(0 0 1)": {"HSE06": -73, "DD-r²SCAN": -80, "r²SCAN": -78}}, "meV_per_%_of_strain_under_uniaxial_stress": {"[1 0 0]": {"HSE06": 24, "DD-r²SCAN": 37, "r²SCAN": 29}}}}, {"charge": 2, "net_spin_μB": 1, "structure_in_HSE06": {"point_group_within_0.04_Å": "1", "in_words": "One Sc has 6 O at 2.03 to 2.23 Å and 1 C at 2.65 Å, and lies 0.18 Å from a site of Hf, which in the perfect crystal has 7 neighbours at a mean 2.15 Å. One C lies between the sites, with 2 O at 1.36 to 1.42 Å and 1 Hf at 2.29 Å. One O lies between the sites, with 1 C at 1.36 Å, 1 Hf at 2.17 Å and 1 Sc at 2.23 Å. A site of O, which in the perfect crystal has 3 neighbours at a mean 2.08 Å, is empty, with 2 Hf at 2.19 to 2.28 Å and 1 Sc at 2.21 Å from its middle. A site of O, which in the perfect crystal has 3 neighbours at a mean 2.08 Å, is empty, with 2 Hf at 2.13 to 2.21 Å and 1 Sc at 2.21 Å from its middle. The host's other largest moves are O by 0.81 Å. The largest moments, in μB, are 0.41 on C, 0.14 on O, 0.13 on Hf and 0.10 on O.", "nearest_atoms_Å": ["Sc -0.94 -1.19 -0.61", "O 0.34 0.63 -0.38", "C 0.39 0.48 0.97", "O 0.57 1.67 1.71", "O 0.86 -2.07 -0.26", "O -1.54 -2.53 -2.04", "O -1.96 -2.60 0.60", "Hf 1.69 -1.50 1.56", "Hf 2.18 1.61 -1.00", "O -2.40 0.04 0.44", "O -1.80 0.04 -2.22", "Hf -1.54 1.12 2.03", "Hf -0.47 1.20 -3.34"]}, "Bader_charges_and_volumes_in_HSE06": "Sc +2.17 e and 8.7 Å³; C +0.50 e and 8.8 Å³; O -1.30 e and 12.1 Å³", "elastic_dipole_eV": {"HSE06": [-0.8, 1.7, -3.6, -3.8, 3.0, 0.9], "DD-r²SCAN": [-1.6, 1.3, -5.8, -3.7, 3.3, 0.7], "r²SCAN": [-0.8, 1.5, -4.9, -3.5, 3.0, 0.8]}, "relaxation_volume_Å3": {"HSE06": -1.8, "DD-r²SCAN": -3.6, "r²SCAN": -2.9}, "relaxation_volume_with_the_Fermi_level_at_the_conduction_band_Å3": {"HSE06": -1.7, "DD-r²SCAN": -1.1, "r²SCAN": -1.1}, "slopes_of_the_formation_energy": {"meV_per_%_of_biaxial_strain": {"(0 0 1)": {"HSE06": -32, "DD-r²SCAN": -43, "r²SCAN": -45}}, "meV_per_%_of_strain_under_uniaxial_stress": {"[1 0 0]": {"HSE06": 24, "DD-r²SCAN": 34, "r²SCAN": 25}}}}, {"charge": 1, "net_spin_μB": 2, "structure_in_HSE06": {"point_group_within_0.04_Å": "1", "in_words": "One Sc has 6 O at 2.06 to 2.19 Å and 1 C at 2.31 Å, and lies 0.30 Å from a site of Hf, which in the perfect crystal has 7 neighbours at a mean 2.15 Å. One C has 1 O at 1.31 Å and 1 Sc at 2.31 Å, and lies 0.91 Å from a site of O, which in the perfect crystal has 3 neighbours at a mean 2.08 Å. The host's other largest moves are O by 0.82 Å. The largest moments, in μB, are 0.96 on C, 0.30 on O and 0.14 on Sc.", "nearest_atoms_Å": ["Sc 1.14 0.15 -0.14", "C -1.13 -0.17 0.12", "O -0.74 0.99 0.58", "O 2.53 1.35 -1.08", "O 2.00 -1.36 -1.28", "O 1.57 -1.28 1.35", "O 0.15 0.86 -1.92", "O 1.88 1.29 1.55"]}, "Bader_charges_and_volumes_in_HSE06": "Sc +2.10 e and 8.4 Å³; C -0.04 e and 11.5 Å³", "elastic_dipole_eV": {"HSE06": [1.7, -2.9, 0.7, -1.2, 1.6, -0.9], "DD-r²SCAN": [1.2, -3.2, -0.7, -1.7, 1.4, -1.1], "r²SCAN": [1.8, -3.1, 0.1, -1.4, 1.5, -1.1]}, "relaxation_volume_Å3": {"HSE06": 0.3, "DD-r²SCAN": -0.3, "r²SCAN": 0.2}, "relaxation_volume_with_the_Fermi_level_at_the_conduction_band_Å3": {"HSE06": 0.3, "DD-r²SCAN": 0.9, "r²SCAN": 1.1}, "slopes_of_the_formation_energy": {"meV_per_%_of_biaxial_strain": {"(0 0 1)": {"HSE06": 23, "DD-r²SCAN": 18, "r²SCAN": 19}}, "meV_per_%_of_strain_under_uniaxial_stress": {"[1 0 0]": {"HSE06": -20, "DD-r²SCAN": -18, "r²SCAN": -22}}}}], "levels": [{"transition": "(+3/+2)", "notes": ["These charges' lowest forms are different centres, on unlike sites, along unlike axes or with their parts exchanged. So this level and its shifts hold only if the defect can move from one to the other."], "above_the_valence_band_eV": {"HSE06": 2.76, "DD-r²SCAN": 3.02, "r²SCAN": 1.87}, "growth_of_its_distance_from_the_valence_band_meV_per_GPa": {"HSE06": -40, "DD-r²SCAN": -39, "r²SCAN": -38}, "growth_of_its_distance_from_the_conduction_band_meV_per_GPa": {"HSE06": 41, "DD-r²SCAN": 47, "r²SCAN": 44}}, {"transition": "(+2/+1)", "notes": ["These charges' lowest forms are different centres, on unlike sites, along unlike axes or with their parts exchanged. So this level and its shifts hold only if the defect can move from one to the other."], "above_the_valence_band_eV": {"HSE06": 3.08, "DD-r²SCAN": 3.41, "r²SCAN": 2.19}, "growth_of_its_distance_from_the_valence_band_meV_per_GPa": {"HSE06": 13, "DD-r²SCAN": 20, "r²SCAN": 19}, "growth_of_its_distance_from_the_conduction_band_meV_per_GPa": {"HSE06": -13, "DD-r²SCAN": -12, "r²SCAN": -14}}], "agreement_of_the_methods": "Each of the defect's volumes and slopes has 3 methods. Of the 15 that aren't close to zero, they agree on every sign, and their range is a median 28% of the largest size. They agree on the order of the charges' volumes.", "series_in_HSE06": {"hydrostatic_pressure": {"volume_change_%": [-1.5, 0.0, 1.5], "pressure_GPa": [3.05, 0.0, -3.16], "band_gap_eV": [5.732, 5.718, 5.723], "charge_+3": {"change_in_formation_energy_meV": [69, 0, -118], "the_same_at_the_conduction_band_meV": [110, 0, -104], "mean_distance_from_Sc_to_its_5_nearest_O_Å": [2.058, 2.064, 2.07], "mean_distance_from_C_to_its_2_nearest_O_Å": [1.321, 1.319, 1.317]}, "charge_+2": {"change_in_formation_energy_meV": [-51, 0, 15], "the_same_at_the_conduction_band_meV": [-23, 0, 24], "mean_distance_from_Sc_to_its_6_nearest_O_Å": [2.126, 2.137, 2.148], "mean_distance_from_C_to_its_2_nearest_O_Å": [1.387, 1.388, 1.388]}, "charge_+1": {"change_in_formation_energy_meV": [-3, 0, -18], "the_same_at_the_conduction_band_meV": [11, 0, -13], "mean_distance_from_Sc_to_its_6_nearest_O_Å": [2.117, 2.128, 2.139], "mean_distance_from_C_to_its_1_nearest_O_Å": [1.309, 1.306, 1.304]}, "(+3/+2)_between_different_centres_above_the_valence_band_eV": [2.644, 2.764, 2.896], "(+2/+1)_between_different_centres_above_the_valence_band_eV": [3.128, 3.081, 3.048]}, "biaxial_strain_on_(0 0 1)": {"strain_%": [-2.0, -1.0, 0.0, 1.0, 2.0], "stress_GPa": [-8.91, -4.41, 0.0, 4.24, 8.28], "volume_change_per_unit_strain": 1.08, "band_gap_eV": [5.882, 5.782, 5.718, 5.67, 5.63], "rise_of_the_valence_top_beyond_its_mean_slope_meV": [-37, -8, 0, -7, -28], "charge_+3": {"change_in_formation_energy_meV": [-261, 33, 0, -108, -276], "the_same_at_the_conduction_band_meV": [230, 224, 0, -253, -541], "mean_distance_from_Sc_to_its_5_nearest_O_Å": [2.065, 2.059, 2.064, 2.069, 2.075], "mean_distance_from_C_to_its_2_nearest_O_Å": [1.422, 1.327, 1.319, 1.315, 1.312]}, "charge_+2": {"change_in_formation_energy_meV": [-32, 8, 0, -56, -160], "the_same_at_the_conduction_band_meV": [295, 135, 0, -152, -336], "mean_distance_from_Sc_to_its_6_nearest_O_Å": [2.114, 2.125, 2.137, 2.149, 2.161], "mean_distance_from_C_to_its_2_nearest_O_Å": [1.382, 1.385, 1.388, 1.389, 1.389]}, "charge_+1": {"change_in_formation_energy_meV": [-77, -31, 0, 13, 0], "the_same_at_the_conduction_band_meV": [87, 32, 0, -36, -89], "mean_distance_from_Sc_to_its_6_nearest_O_Å": [2.112, 2.119, 2.128, 2.136, 2.147], "mean_distance_from_C_to_its_1_nearest_O_Å": [1.304, 1.305, 1.306, 1.309, 1.313]}, "(+3/+2)_between_different_centres_above_the_valence_band_eV": [2.992, 2.739, 2.764, 2.816, 2.88], "(+2/+1)_between_different_centres_above_the_valence_band_eV": [3.036, 3.041, 3.081, 3.149, 3.24]}, "uniaxial_stress_along_[1 0 0]": {"strain_%": [-1.0, 0.0, 1.0], "stress_GPa": [-2.48, 0.0, 2.59], "volume_change_per_unit_strain": 0.49, "band_gap_eV": [5.737, 5.718, 5.7], "charge_+3": {"change_in_formation_energy_meV": [-30, 0, 13], "the_same_at_the_conduction_band_meV": [26, 0, -42], "mean_distance_from_Sc_to_its_5_nearest_O_Å": [2.062, 2.064, 2.066], "mean_distance_from_C_to_its_2_nearest_O_Å": [1.322, 1.319, 1.317]}, "charge_+2": {"change_in_formation_energy_meV": [-27, 0, 17], "the_same_at_the_conduction_band_meV": [10, 0, -19], "mean_distance_from_Sc_to_its_6_nearest_O_Å": [2.132, 2.137, 2.141], "mean_distance_from_C_to_its_2_nearest_O_Å": [1.387, 1.388, 1.388]}, "charge_+1": {"change_in_formation_energy_meV": [18, 0, -24], "the_same_at_the_conduction_band_meV": [37, 0, -43], "mean_distance_from_Sc_to_its_6_nearest_O_Å": [2.125, 2.128, 2.131], "mean_distance_from_C_to_its_1_nearest_O_Å": [1.307, 1.306, 1.306]}, "(+3/+2)_between_different_centres_above_the_valence_band_eV": [2.766, 2.764, 2.768], "(+2/+1)_between_different_centres_above_the_valence_band_eV": [3.126, 3.081, 3.039]}}, "run_times": ["HSE06 relaxation and search for lower states of the perfect supercell, in the DFT code (144 atoms): 42 s on one H200.", "HSE06 relaxation and search for lower states, in the DFT code, 4 runs (144 atoms): 39 to 48 s each on one H100.", "HSE06 relaxations and searches for lower states under strain of the perfect supercell, in the DFT code, 2 runs (144 atoms): 76 to 92 s each on one H200.", "HSE06 relaxations and searches for lower states under strain of the perfect supercell, in the DFT code (144 atoms): 138 s on one H100.", "HSE06 relaxations and searches for lower states under strain, in the DFT code, 3 runs (144 atoms): 256 to 301 s each on one H100.", "DD-r²SCAN relaxation and search for lower states of the perfect supercell, in the DFT code (144 atoms): 56 s on one H200.", "DD-r²SCAN relaxation and search for lower states, in the DFT code, 3 runs (144 atoms): 62 to 70 s each on one H100.", "r²SCAN relaxation and search for lower states of the perfect supercell, in the DFT code (144 atoms): 178 s on 16 vCPUs (AMD EPYC).", "r²SCAN relaxation and search for lower states, in the DFT code, 3 runs (144 atoms): 226 to 378 s each on 16 vCPUs (Intel Xeon 6975P-C)."]}